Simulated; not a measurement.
{"series": "Single impacts of Ar at 50 eV on Si(100)-(2×1), with one Br on each dimer atom, at 75° from the normal", "what_changes": "the aim, and with it the azimuth", "about": "These values are gathered from the members' own records, and the series may have further members that aren't given here. A pair of members is compared in the methods that have both. The methods disagree on it if two put it in opposite orders, each by more than any stated margin, and it's otherwise too close to tell if one is within that margin. Signs are counted likewise. A percentage is null where the mean size is within the margin. Agreement between methods doesn't show that they're right.", "quantities": [{"quantity": "the share of its energy that the projectile takes away, in %", "methods_and_checks": ["Each value is from one trajectory of a neutral atom into a slab at rest, by Born–Oppenheimer dynamics in VASP in the functional that is named. It hasn't been checked against measurements. The periodic cells are small, which can change what leaves and the damage. Such cells were tested against much larger ones with Ar, on a learned potential. Where either cell lost an atom off its top, both lost as many in about 70%. The counts of broken bonds differed by 28% of their mean. Bonds are judged by distance."], "members": [{"member": "point 1 of an evenly scattered sequence", "note": "In r²SCAN: The Ar is reflected, and keeps 47.32 eV (94.6% of its energy). Nothing else leaves within 188 fs. No bond is left broken or new.", "r²SCAN": 94.6}, {"member": "point 2 of an evenly scattered sequence", "note": "In r²SCAN: The Ar is reflected, and keeps 45.95 eV (91.9% of its energy). Nothing else leaves within 229 fs. No bond is left broken or new.", "r²SCAN": 91.9}]}, {"quantity": "the projectile's greatest depth beneath the host's highest atom, in Å", "methods_and_checks": ["Each value is from one trajectory of a neutral atom into a slab at rest, by Born–Oppenheimer dynamics in VASP in the functional that is named. It hasn't been checked against measurements."], "members": [{"member": "point 1 of an evenly scattered sequence", "r²SCAN": -3.8}, {"member": "point 2 of an evenly scattered sequence", "r²SCAN": -3.27}]}, {"quantity": "the greatest kinetic energy of any of the slab's atoms, in eV", "methods_and_checks": ["Each value is from one trajectory of a neutral atom into a slab at rest, by Born–Oppenheimer dynamics in VASP in the functional that is named. It hasn't been checked against measurements."], "members": [{"member": "point 1 of an evenly scattered sequence", "r²SCAN": 1.13}, {"member": "point 2 of an evenly scattered sequence", "r²SCAN": 2.88}]}, {"quantity": "the potential energy at the step with the greatest force on the projectile, in eV", "methods_and_checks": ["Single points in VASP on structures from one r²SCAN trajectory for each member, counted from the slab at rest and the projectile far away. All the methods share those structures, and what an impact leaves is partly chance, so their agreement doesn't make a jump between members a trend. No such energy has been checked against a measurement."], "members": [{"member": "point 1 of an evenly scattered sequence", "r²SCAN": 4.67, "r²SCAN+rVV10": 4.56, "PBEsol": 4.2, "RPBE": 4.96}, {"member": "point 2 of an evenly scattered sequence", "r²SCAN": 8.23, "r²SCAN+rVV10": 8.11, "PBEsol": 7.56, "RPBE": 8.52}], "agreement": {"margin": 0.2, "all methods": {"on_each_member's_sign": {"agree": 2, "disagree": 0}, "on_each_pair's_order": {"agree": 1, "disagree": 0}}, "r²SCAN+rVV10 against r²SCAN": {"on_each_member's_sign": {"agree": 2, "disagree": 0}, "on_each_pair's_order": {"agree": 1, "disagree": 0}, "mean_difference": -0.115, "mean_absolute_difference_as_percent_of_the_mean_size": 1.8, "mean_absolute_difference_in_changes_between_members_as_percent_of_their_mean_size": 0.3}, "PBEsol against r²SCAN": {"on_each_member's_sign": {"agree": 2, "disagree": 0}, "on_each_pair's_order": {"agree": 1, "disagree": 0}, "mean_difference": -0.57, "mean_absolute_difference_as_percent_of_the_mean_size": 8.8, "mean_absolute_difference_in_changes_between_members_as_percent_of_their_mean_size": 5.6}, "RPBE against r²SCAN": {"on_each_member's_sign": {"agree": 2, "disagree": 0}, "on_each_pair's_order": {"agree": 1, "disagree": 0}, "mean_difference": 0.29, "mean_absolute_difference_as_percent_of_the_mean_size": 4.5, "mean_absolute_difference_in_changes_between_members_as_percent_of_their_mean_size": 0.0}}}]}